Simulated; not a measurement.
{"series": "The wires of TaN (WC type) along [10-10]", "what_changes": "the diameter, and with it the cross-section's shape and any surplus element", "about": "These values are gathered from the members' own records, and the series may have further members that aren't given here. A pair of members is compared in the methods that have both. The methods disagree on it if two put it in opposite orders, each by more than any stated margin, and it's otherwise too close to tell if one is within that margin. Signs are counted likewise. A percentage is null where the mean size is within the margin. Agreement between methods doesn't show that they're right.", "quantities": [{"quantity": "the ballistic conductance per area along [10-10], in 1/(fΩ m²)", "methods_and_checks": [{"for": ["0.46 nm, of Ta4N4"], "about": "Plane-wave DFT in VASP, for perfect, free-standing cuts through the crystal, relaxed in r²SCAN in their shortest repeat, and scaled to each other method's lattice. PBEsol+SOC has spin–orbit coupling. Sizes are nominal. The ballistic conductance counts the open channels at 300 K, and isn't a resistivity. It hasn't been checked against measurements."}, {"for": ["0.57 nm, of Ta6N6", "0.73 nm, of Ta10N10", "0.99 nm, of Ta18N18", "1.23 nm, of Ta28N28"], "about": "Plane-wave DFT in VASP, for perfect, free-standing cuts through the crystal, relaxed in r²SCAN in their shortest repeat, and scaled to each other method's lattice. Sizes are nominal. The ballistic conductance counts the open channels at 300 K, and isn't a resistivity. It hasn't been checked against measurements."}], "members": [{"member": "0.46 nm, of Ta4N4", "note": "An atom moved by 1.0 Å from the ideal cut, so this has partly rebuilt itself, and may no longer have the named faces or the crystal's packing. In r²SCAN, PBEsol, RPBE and PBEsol+SOC it has a gap, so only thermal carriers conduct, and their number is very unsure, as these functionals usually underestimate gaps. The work function is then counted from within that gap.", "r²SCAN": 0.0, "PBEsol": 0.0, "RPBE": 0.0, "PBEsol+SOC": 0.0}, {"member": "0.57 nm, of Ta6N6", "note": "An atom moved by 1.7 Å from the ideal cut, so this has partly rebuilt itself, and may no longer have the named faces or the crystal's packing. It has moments in r²SCAN, unlike the bulk in these runs. r²SCAN tends to overestimate a metal's moments, so they may be too large or spurious. In r²SCAN two starts ended in different states of the spins, and this is the lowest that we found.", "r²SCAN": 0.304, "PBEsol": 0.548, "RPBE": 0.314}, {"member": "0.73 nm, of Ta10N10", "note": "It has moments in r²SCAN, unlike the bulk in these runs. r²SCAN tends to overestimate a metal's moments, so they may be too large or spurious. In r²SCAN, PBEsol and RPBE it has a gap, so only thermal carriers conduct, and their number is very unsure, as these functionals usually underestimate gaps. The work function is then counted from within that gap.", "r²SCAN": 0.0139, "PBEsol": 0.0824, "RPBE": 0.0562}, {"member": "0.99 nm, of Ta18N18", "note": "It has moments in r²SCAN, unlike the bulk in these runs. r²SCAN tends to overestimate a metal's moments, so they may be too large or spurious. In PBEsol the conductance changes by over half within 0.1 eV of the chemical potential, so a small error in the levels would move it much. In RPBE two starts ended in different states of the spins. ", "r²SCAN": 0.155, "PBEsol": 0.161, "RPBE": 0.209}, {"member": "1.23 nm, of Ta28N28", "note": "It has moments in r²SCAN, unlike the bulk in these runs. r²SCAN tends to overestimate a metal's moments, so they may be too large or spurious. In r²SCAN and RPBE the conductance changes by over half within 0.1 eV of the chemical potential, so a small error in the levels would move it much. In r²SCAN two starts ended in different states of the spins. ", "r²SCAN": 0.0871, "PBEsol": 0.18, "RPBE": 0.0986}], "agreement": {"margin": 0.001, "all methods": {"on_each_member's_sign": {"agree": 4, "disagree": 0, "too_close_to_tell": 1}, "on_each_pair's_order": {"agree": 9, "disagree": 1}}, "PBEsol against r²SCAN": {"on_each_member's_sign": {"agree": 4, "disagree": 0, "too_close_to_tell": 1}, "on_each_pair's_order": {"agree": 9, "disagree": 1}, "mean_difference": 0.0823, "mean_absolute_difference_as_percent_of_the_mean_size": 73.5, "mean_absolute_difference_in_changes_between_members_as_percent_of_their_mean_size": 76.7}, "RPBE against r²SCAN": {"on_each_member's_sign": {"agree": 4, "disagree": 0, "too_close_to_tell": 1}, "on_each_pair's_order": {"agree": 10, "disagree": 0}, "mean_difference": 0.0236, "mean_absolute_difference_as_percent_of_the_mean_size": 21.0, "mean_absolute_difference_in_changes_between_members_as_percent_of_their_mean_size": 18.7}}}, {"quantity": "the excess energy over the bulk and any surplus element, for the nominal surface, in J/m²", "methods_and_checks": [{"for": ["0.46 nm, of Ta4N4"], "about": "Plane-wave DFT in VASP, for perfect, free-standing cuts through the crystal, relaxed in r²SCAN in their shortest repeat, and scaled to each other method's lattice. PBEsol+SOC has spin–orbit coupling. Sizes are nominal. The ballistic conductance counts the open channels at 300 K, and isn't a resistivity. It hasn't been checked against measurements."}, {"for": ["0.57 nm, of Ta6N6", "0.73 nm, of Ta10N10", "0.99 nm, of Ta18N18", "1.23 nm, of Ta28N28"], "about": "Plane-wave DFT in VASP, for perfect, free-standing cuts through the crystal, relaxed in r²SCAN in their shortest repeat, and scaled to each other method's lattice. Sizes are nominal. The ballistic conductance counts the open channels at 300 K, and isn't a resistivity. It hasn't been checked against measurements."}], "members": [{"member": "0.46 nm, of Ta4N4", "note": "An atom moved by 1.0 Å from the ideal cut, so this has partly rebuilt itself, and may no longer have the named faces or the crystal's packing. In r²SCAN, PBEsol, RPBE and PBEsol+SOC it has a gap, so only thermal carriers conduct, and their number is very unsure, as these functionals usually underestimate gaps. The work function is then counted from within that gap.", "r²SCAN": 2.9, "PBEsol": 3.1, "RPBE": 2.29}, {"member": "0.57 nm, of Ta6N6", "note": "An atom moved by 1.7 Å from the ideal cut, so this has partly rebuilt itself, and may no longer have the named faces or the crystal's packing. It has moments in r²SCAN, unlike the bulk in these runs. r²SCAN tends to overestimate a metal's moments, so they may be too large or spurious. In r²SCAN two starts ended in different states of the spins, and this is the lowest that we found.", "r²SCAN": 3.04, "PBEsol": 3.21, "RPBE": 2.46}, {"member": "0.73 nm, of Ta10N10", "note": "It has moments in r²SCAN, unlike the bulk in these runs. r²SCAN tends to overestimate a metal's moments, so they may be too large or spurious. In r²SCAN, PBEsol and RPBE it has a gap, so only thermal carriers conduct, and their number is very unsure, as these functionals usually underestimate gaps. The work function is then counted from within that gap.", "r²SCAN": 3.37, "PBEsol": 3.55, "RPBE": 2.78}, {"member": "0.99 nm, of Ta18N18", "note": "It has moments in r²SCAN, unlike the bulk in these runs. r²SCAN tends to overestimate a metal's moments, so they may be too large or spurious. In PBEsol the conductance changes by over half within 0.1 eV of the chemical potential, so a small error in the levels would move it much. In RPBE two starts ended in different states of the spins. ", "r²SCAN": 3.54, "PBEsol": 3.71, "RPBE": 2.95}, {"member": "1.23 nm, of Ta28N28", "note": "It has moments in r²SCAN, unlike the bulk in these runs. r²SCAN tends to overestimate a metal's moments, so they may be too large or spurious. In r²SCAN and RPBE the conductance changes by over half within 0.1 eV of the chemical potential, so a small error in the levels would move it much. In r²SCAN two starts ended in different states of the spins. ", "r²SCAN": 3.46, "PBEsol": 3.63, "RPBE": 2.88}], "agreement": {"margin": 0.03, "all methods": {"on_each_member's_sign": {"agree": 5, "disagree": 0}, "on_each_pair's_order": {"agree": 10, "disagree": 0}}, "PBEsol against r²SCAN": {"on_each_member's_sign": {"agree": 5, "disagree": 0}, "on_each_pair's_order": {"agree": 10, "disagree": 0}, "mean_difference": 0.178, "mean_absolute_difference_as_percent_of_the_mean_size": 5.5, "mean_absolute_difference_in_changes_between_members_as_percent_of_their_mean_size": 4.1}, "RPBE against r²SCAN": {"on_each_member's_sign": {"agree": 5, "disagree": 0}, "on_each_pair's_order": {"agree": 10, "disagree": 0}, "mean_difference": -0.59, "mean_absolute_difference_as_percent_of_the_mean_size": 18.1, "mean_absolute_difference_in_changes_between_members_as_percent_of_their_mean_size": 4.1}}}]}